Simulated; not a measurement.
{"material": "Fm-3m Al(110) on C2/c SrAl₄O₇(001)", "family": "metals on semiconductors and insulators", "design": {"substrate": "SrAl4O7", "film": "Al", "fit": 1}, "method": "One abrupt interface between two stoichiometric slabs in vacuum, at 0 K, with the film strained to the substrate. Indices are on the axes of each space group's standard setting. Each crystal was relaxed beforehand in r²SCAN+rVV10 in VASP. The learned potential PET-MAD ranked its faces and endings, and with D3 chose the arrangement, and but for magnetic metals and some other magnets set the film's thinning and inner displacements and each slab's far face, which DFT holds as they are. r²SCAN+rVV10 in our DFT code (PAW, 480 eV, dipole correction) relaxed up to 6 Å on each side of the interface, and the same atoms of each slab alone, for up to three pairs of endings. The values are those of the pair with the highest work of separation less the cost of its two cuts, which is the potential's less what the bare slabs gain in DFT. Band edges are those of the unstrained bulk crystals in HSE06, plus any spin–orbit shift from r²SCAN in VASP, lined up by the atoms' potentials in each slab's middle, and followed to the interface along any field there.", "check_against_measurements": {"summary": "The barriers were compared with published measurements on 249 pairs, whatever face was measured and with a pair's two barriers related by its measured gap, and were 0.45 eV off for electrons and 0.53 for holes (root mean square), with the largest misses on wide gaps. Their differences between two substrates under one metal beat predicting none, though for electrons only narrowly without the gaps of over 5 eV, but those between two metals on one substrate didn't: they were 0.44 eV off against 0.38, though 70% of those measured at 0.2 eV or more had the right sign. The works were compared with those of 62 pairs, mostly from liquid drops on ceramics or glass and then raised by 28% (the median by which the solid metals' calculated surface energies exceed their liquids' measured surface tensions), and were 0.76 J/m² too high on average, most of all on nitrides, SiC and diamond, and their differences were worse than predicting none (1.04 against 0.54 J/m²). The dipole is unchecked. Where two metals' barriers were calculated to differ by 0.65 eV or more, the measured difference was typically a third of that, so a ranking of metals is the calculation's, and may not hold in real contacts. The 25 electron barriers that were calculated at 0.6 eV or less, with 1.5 eV or more for holes, were 0.5 eV too low on average. About a fifth of the library was added after this comparison: most of its magnets, ordered alloys and semimetals, every crystal of over 24 atoms, and those with Pr, Nd or a noble gas. Eleven electron barriers with those metals, seven of them Cr's, were then 0.77 eV off, or 0.43 without Cr on BN, which was 2.2 eV too low. Three more were stopped unfinished.", "properties": {"electron barrier": {"bar": "missed, with an error in a change of substrate of 0.63 eV, against a bar of 0.40 and 1.31 for predicting no change", "least_change_taken_as_resolved": "0.65 eV"}, "hole barrier": {"bar": "missed, with an error in a change of substrate of 0.80 eV, against a bar of 0.40 and 1.71 for predicting no change", "least_change_taken_as_resolved": "0.8 eV"}}, "failed": {"a barrier's change between two metals on one substrate": "an error of 0.44 eV, against a bar of 0.40 and 0.38 for predicting no change", "work of separation": "an error in a change of 1.04 J/m², against a bar of 0.45 and 0.54 for predicting no change"}}, "known_limit": "Against measurements of liquid metals on crystals with a gap, this method's works of separation did worse than predicting no change. They are those of ideal, clean faces, and can be many times the measured ones, above all on diamond, SiC and nitrides.", "warnings": ["Nothing tests how far the two crystals would react in time, or whether this interface could be grown. Other faces, endings or oxygen contents can give very different values."], "caution": "Some of these results are doubtful; see the notes after them.", "substrate": {"formula": "SrAl4O7", "space_group": "C2/c", "lattice_lengths_A": [13.008, 9.011, 5.534], "face": "(001)", "cells_in_the_ending": 1, "outer_planes_before_relaxing": "O₂, AlO at 0.7 Å, SrAl₂O at 1.1 Å, AlO at 1.4 Å", "on_the_relaxed_bare_face": "each element's outermost atom lies at a depth of 0.0 Å for O, 0.6 Å for Sr and 0.8 Å for Al", "hse06_gap_eV": 5.59, "r2scan_rvv10_gap_without_spin_orbit_coupling_eV": 4.42, "spin_orbit_coupling_included": true, "bare_ionisation_energy_eV": 7.77, "bare_electron_affinity_eV": 2.17}, "film": {"formula": "Al", "space_group": "Fm-3m", "lattice_lengths_A": [3.978, 3.978, 3.978], "face": "(110)", "cells_in_the_ending": 1, "outer_planes_before_relaxing": "Al, Al at 1.4 Å, Al at 2.8 Å", "note": "The lattice lengths are the unstrained crystal's, and the bare levels the strained film's.", "bare_work_function_eV": 4.01}, "fit": "11 cells of Al(110) on 2 of SrAl₄O₇(001), with [3-3-2] along [010], in 117.2 Å² and 267 atoms; the film is strained by −1.4% and −3.4% in the plane and +2.6% along its normal", "values": {"electron_barrier_eV": 1.61, "hole_barrier_eV": 3.99, "work_of_separation_J_per_m2": 1.12, "shortest_distance_across_A": 1.76, "interface_dipole_eV": 0.23}, "standard_errors": {}, "definitions": {"electron_barrier_eV": "The substrate's conduction edge less the Fermi level.", "hole_barrier_eV": "The Fermi level less the substrate's valence edge.", "work_of_separation_J_per_m2": "The energy to part the interface into two relaxed slabs, with the film still strained.", "shortest_distance_across_A": "The shortest distance between an atom of the substrate and one of the film.", "interface_dipole_eV": "How far joining raises the film's levels against the substrate's, from where a common vacuum level puts them."}, "search": ["the learned potential PET-MAD, with D3's dispersion, relaxed 32 placings, and has a work of separation of 1.32 J/m² for this one", "SrAl₄O₇ ends, before relaxing and in one cell of its face, in O₂, AlO at 0.7 Å, SrAl₂O at 1.1 Å, AlO at 1.4 Å"], "other_endings": [], "bonding": "shortest distance across 1.76 Å (Al–O, the film's atom first); contacts within 1.17 times their covalent radii and 0.7 Å of both atoms' shortest: Al–O 5.1 per nm² at 1.76–1.96 Å, Al–Al 2.6 per nm² at 2.73–2.79 Å, Al–Sr 2.6 per nm² at 3.28–3.54 Å", "structure": {"cell_A": [[-5.132, 7.408, 0.0], [-10.693, -7.408, 0.0], [0.0, 0.0, 44.8]], "symbols": "O O O Al Al Sr O Al Al O O O O O O Al Al Sr O Al Al O O O O O O Al Al Sr O Al Al O O O O O O Al Al Sr O Al Al O O O O O O Al Al Sr O Al Al O O O O O O Al Al Sr O Al Al O O O O O O Al Al Sr O Al Al O O O O O O Al Al Sr O Al Al O O O O O O Al Al Sr O Al Al O O O O O O Al Al Sr O Al Al O O O O O O Al Al Sr O Al Al O O O O O O Al Al Sr O Al Al O O O O O O Al Al Sr O Al Al O O O O O O Al Al Sr O Al Al O O O Al Al Al Al Al Al Al Al Al Al Al Al Al Al Al Al Al Al Al Al Al Al Al Al Al Al Al Al Al Al Al Al Al Al Al Al Al Al Al Al Al Al Al Al Al Al Al Al Al Al Al Al Al Al Al Al Al Al Al Al Al Al Al Al Al Al Al Al Al Al Al Al Al Al Al Al Al Al Al Al Al Al Al Al Al Al Al Al Al Al Al Al Al Al Al Al Al Al Al", "substrate_atoms": 168, "positions_from_the_learned_potential_A": [[-2.4, 3.32, 6.95], [-7.38, 1.31, 7.1], [-14.14, -1.37, 7.46], [-6.32, 2.3, 7.9], [-9.92, -1.96, 8.36], [-2.76, 1.32, 7.71], [-9.19, -0.67, 7.54], [-15.4, -0.3, 7.75], [-13.26, -2.75, 7.96], [-9.17, -3.48, 8.31], [-11.65, -2.02, 8.6], [-5.15, 1.57, 8.95], [-3.09, 4.06, 9.6], [-15.26, -0.11, 9.64], [-1.77, 1.51, 10.05], [-5.79, 0.54, 10.23], [-11.57, -1.79, 10.36], [-5.3, 3.8, 10.55], [-9.77, -1.42, 10.2], [-0.94, 0.09, 10.55], [-2.27, 3.02, 10.71], [-12.53, -0.51, 10.95], [-11.68, -3.28, 11.32], [-6.19, 1.63, 11.57], [-3.35, 2.73, 12.07], [-0.57, 0.22, 12.33], [-4.97, 4.88, 12.72], [-7.27, 1.4, 12.91], [-11.4, -3.07, 13.07], [-4.1, 0.55, 13.15], [-10.55, -1.55, 13.15], [-8.84, -1.29, 13.23], [-3.78, 3.82, 13.39], [-10.63, -4.52, 13.58], [-12.94, -2.87, 13.97], [-6.41, 0.62, 14.23], [-4.38, 2.87, 14.73], [-8.54, -1.05, 14.99], [-2.94, 0.61, 15.38], [-14.92, -0.33, 15.57], [-12.64, -2.62, 15.73], [-6.68, 2.94, 15.81], [-10.92, -2.36, 15.81], [-10.08, -0.85, 15.89], [-3.52, 2.09, 16.05], [-13.73, -1.39, 16.24], [-2.3, 3.27, 16.63], [-7.43, 0.76, 16.89], [-4.61, 1.86, 17.39], [-9.74, -0.66, 17.65], [-6.23, 4.01, 18.04], [-0.62, 0.53, 18.23], [-12.66, -3.94, 18.39], [-13.27, -0.32, 18.47], [-11.81, -2.42, 18.47], [-10.1, -2.17, 18.55], [-5.04, 2.94, 18.71], [-11.89, -5.4, 18.9], [-3.51, 3.67, 19.28], [-15.54, -0.27, 19.51], [-5.62, 2.04, 20.1], [-9.84, -1.89, 20.33], [-12.19, -0.26, 20.78], [-5.46, 6.2, 20.84], [-3.23, 3.85, 21.03], [-10.71, -5.28, 21.14], [-12.22, -3.22, 21.17], [-11.37, -1.7, 21.24], [-4.8, 1.2, 21.4], [-4.32, 5.08, 21.52], [-3.47, 2.3, 21.95], [-8.79, -0.04, 22.22], [-5.9, 0.96, 22.76], [-11.11, -1.45, 23.03], [-10.33, -4.22, 23.53], [-9.84, -0.28, 23.6], [-3.05, 2.45, 23.68], [-14.16, -1.2, 23.5], [-13.03, -3.4, 23.92], [-11.36, -2.93, 24.09], [-6.22, 2.01, 24.15], [-2.05, 1.1, 24.31], [-4.55, 2.53, 24.63], [-8.92, -1.22, 24.75], [-10.31, 3.32, 6.95], [-10.16, -6.09, 7.1], [-6.23, -1.37, 7.46], [-9.1, -5.1, 7.9], [-7.14, 5.45, 8.36], [-10.67, 1.32, 7.71], [-1.28, -0.67, 7.54], [-7.49, -0.3, 7.75], [-5.35, -2.75, 7.96], [-6.39, 3.93, 8.31], [-3.74, -2.02, 8.6], [-13.06, 1.57, 8.95], [-5.88, -3.35, 9.6], [-7.35, -0.11, 9.64], [-9.68, 1.51, 10.05], [-13.71, 0.54, 10.23], [-3.66, -1.79, 10.36], [-8.08, -3.61, 10.55], [-6.99, 5.98, 10.2], [-8.85, 0.09, 10.55], [-10.19, 3.02, 10.71], [-4.62, -0.51, 10.95], [-8.9, 4.13, 11.32], [-8.97, -5.77, 11.57], [-11.26, 2.73, 12.07], [-8.48, 0.22, 12.33], [-7.75, -2.53, 12.72], [-10.05, -6.01, 12.91], [-8.62, 4.34, 13.07], [-12.01, 0.55, 13.15], [-2.64, -1.55, 13.15], [-6.05, 6.11, 13.23], [-6.56, -3.59, 13.39], [-7.85, 2.88, 13.58], [-5.03, -2.87, 13.97], [-14.32, 0.62, 14.23], [-7.16, -4.53, 14.73], [-5.76, 6.36, 14.99], [-10.85, 0.61, 15.38], [-7.0, -0.33, 15.57], [-4.73, -2.62, 15.73], [-9.46, -4.47, 15.81], [-8.14, 5.04, 15.81], [-2.17, -0.85, 15.89], [-11.43, 2.09, 16.05], [-5.82, -1.39, 16.24], [-10.21, 3.27, 16.63], [-10.21, -6.65, 16.89], [-12.52, 1.86, 17.39], [-1.83, -0.66, 17.65], [-9.01, -3.4, 18.04], [-8.53, 0.53, 18.23], [-9.88, 3.46, 18.39], [-5.36, -0.32, 18.47], [-3.9, -2.42, 18.47], [-7.31, 5.24, 18.55], [-7.82, -4.46, 18.71], [-9.11, 2.01, 18.9], [-6.29, -3.74, 19.28], [-7.67, -0.23, 19.58], [-8.43, -5.36, 20.07], [-7.02, 5.5, 20.31], [-4.24, -0.29, 20.74], [-8.32, -1.14, 20.91], [-6.0, -3.44, 21.01], [-7.94, 2.13, 21.17], [-9.42, 4.21, 21.16], [-3.4, -1.7, 21.25], [-12.68, 1.29, 21.37], [-7.12, -2.25, 21.55], [-11.41, 2.43, 21.92], [-0.69, -0.06, 22.11], [-13.74, 1.15, 22.76], [-2.97, -1.49, 22.99], [-7.39, 3.17, 23.57], [-1.6, -0.47, 23.54], [-11.15, 2.71, 23.66], [-6.66, -1.29, 23.75], [-5.04, -3.29, 23.89], [-8.45, 4.47, 24.05], [-9.06, -5.24, 24.12], [-10.44, 1.25, 24.36], [-7.56, -4.3, 24.48], [-5.68, 5.92, 24.48], [-12.25, -1.02, 37.85], [-12.06, -3.38, 36.47], [-3.55, 3.02, 35.0], [-12.06, -3.38, 33.58], [-12.26, -1.02, 32.12], [-12.07, -3.36, 30.71], [-12.29, -1.1, 29.21], [-12.22, -3.59, 27.44], [-12.17, -1.06, 26.45], [-3.54, 3.02, 37.85], [-3.35, 0.66, 36.47], [-5.53, -0.35, 35.0], [-3.35, 0.66, 33.58], [-3.55, 3.02, 32.12], [-3.34, 0.68, 30.68], [-3.54, 3.11, 29.27], [-3.36, 0.77, 27.86], [-4.04, 3.01, 26.36], [-7.9, 1.0, 37.85], [-7.7, -1.36, 36.47], [-9.88, -2.37, 35.0], [-7.71, -1.36, 33.58], [-7.91, 1.0, 32.12], [-7.72, -1.39, 30.68], [-7.91, 0.96, 29.31], [-7.62, -1.45, 27.82], [-7.68, 0.97, 26.34], [-9.88, -2.37, 37.85], [-9.69, -4.73, 36.47], [-1.17, 1.67, 35.0], [-9.69, -4.73, 33.58], [-9.89, -2.37, 32.12], [-9.69, -4.74, 30.7], [-9.94, -2.45, 29.25], [-9.72, -4.58, 27.64], [-9.63, -2.11, 26.15], [-1.17, 1.67, 37.85], [-6.11, 6.72, 36.47], [-3.16, -1.69, 35.0], [-6.11, 6.72, 33.58], [-1.18, 1.67, 32.12], [-0.99, -0.65, 30.67], [-11.85, -5.64, 29.26], [-1.01, -0.54, 27.84], [-1.43, 1.47, 26.06], [-5.52, -0.35, 37.85], [-5.33, -2.71, 36.47], [-7.51, -3.71, 35.0], [-5.34, -2.71, 33.58], [-5.53, -0.35, 32.12], [-5.33, -2.73, 30.67], [-5.52, -0.38, 29.34], [-5.37, -2.92, 27.66], [-5.45, -0.33, 26.67], [-7.51, -3.72, 37.85], [-12.45, 1.33, 36.47], [-14.63, 0.33, 35.0], [-12.45, 1.33, 33.58], [-7.52, -3.71, 32.12], [-12.45, 1.3, 30.68], [-7.53, -3.77, 29.27], [-12.38, 1.31, 27.82], [-7.46, -3.92, 26.3], [-14.62, 0.33, 37.85], [-3.74, 5.37, 36.47], [-5.92, 4.37, 35.0], [-3.74, 5.38, 33.58], [-14.63, 0.33, 32.12], [-3.76, 5.42, 30.67], [-14.62, 0.39, 29.19], [-3.76, 5.41, 27.67], [-14.58, 0.51, 26.35], [-3.15, -1.7, 37.85], [-8.09, 3.35, 36.47], [-10.27, 2.35, 35.0], [-8.1, 3.36, 33.58], [-3.16, -1.69, 32.12], [-8.08, 3.36, 30.67], [-3.17, -1.7, 29.25], [-8.11, 3.3, 27.7], [-3.25, -1.69, 26.51], [-10.27, 2.35, 37.85], [-10.08, -0.01, 36.47], [-12.25, -1.02, 35.0], [-10.08, -0.01, 33.58], [-10.28, 2.35, 32.12], [-10.1, -0.04, 30.71], [-10.24, 2.32, 29.28], [-10.01, -0.12, 27.92], [-10.2, 1.84, 26.21], [-5.91, 4.37, 37.85], [-5.72, 2.01, 36.47], [-7.9, 1.0, 35.0], [-5.73, 2.01, 33.58], [-5.92, 4.37, 32.12], [-5.72, 2.02, 30.71], [-5.93, 4.43, 29.24], [-5.8, 2.04, 27.99], [-5.89, 5.02, 25.99]], "relaxed_positions_A": [[-2.4, 3.32, 6.95], [-7.38, 1.31, 7.1], [-14.14, -1.37, 7.46], [-6.32, 2.3, 7.9], [-9.92, -1.96, 8.36], [-2.76, 1.32, 7.71], [-9.19, -0.67, 7.54], [-15.4, -0.3, 7.75], [-13.26, -2.75, 7.96], [-9.17, -3.48, 8.31], [-11.65, -2.02, 8.6], [-5.15, 1.57, 8.95], [-3.09, 4.06, 9.6], [-15.26, -0.11, 9.64], [-1.77, 1.51, 10.05], [-5.79, 0.54, 10.23], [-11.57, -1.79, 10.36], [-5.3, 3.8, 10.55], [-9.77, -1.42, 10.2], [-0.94, 0.09, 10.55], [-2.27, 3.02, 10.71], [-12.53, -0.51, 10.95], [-11.68, -3.28, 11.32], [-6.19, 1.63, 11.57], [-3.35, 2.73, 12.07], [-0.57, 0.22, 12.33], [-4.97, 4.88, 12.72], [-7.27, 1.4, 12.91], [-11.4, -3.07, 13.07], [-4.1, 0.55, 13.15], [-10.55, -1.55, 13.15], [-8.84, -1.29, 13.23], [-3.78, 3.82, 13.39], [-10.63, -4.52, 13.58], [-12.94, -2.87, 13.97], [-6.41, 0.62, 14.23], [-4.38, 2.87, 14.73], [-8.54, -1.05, 14.99], [-2.94, 0.61, 15.38], [-14.92, -0.33, 15.57], [-12.64, -2.62, 15.73], [-6.68, 2.94, 15.81], [-10.92, -2.36, 15.81], [-10.08, -0.85, 15.89], [-3.52, 2.09, 16.05], [-13.73, -1.39, 16.24], [-2.3, 3.27, 16.63], [-7.43, 0.76, 16.89], [-4.61, 1.86, 17.39], [-9.74, -0.66, 17.65], [-6.23, 4.01, 18.04], [-0.62, 0.53, 18.23], [-12.66, -3.94, 18.39], [-13.27, -0.32, 18.47], [-11.81, -2.42, 18.47], [-10.1, -2.17, 18.55], [-5.04, 2.94, 18.71], [-11.89, -5.4, 18.9], [-3.51, 3.67, 19.28], [-15.54, -0.29, 19.49], [-5.62, 2.03, 20.08], [-9.83, -1.91, 20.33], [-12.18, -0.27, 20.75], [-5.45, 6.2, 20.84], [-3.22, 3.84, 21.04], [-10.7, -5.28, 21.16], [-12.21, -3.24, 21.14], [-11.37, -1.72, 21.24], [-4.81, 1.19, 21.41], [-4.3, 5.08, 21.52], [-3.48, 2.29, 21.95], [-8.82, -0.05, 22.21], [-5.93, 0.98, 22.75], [-11.14, -1.47, 23.03], [-10.31, -4.24, 23.46], [-9.87, -0.29, 23.6], [-3.05, 2.43, 23.69], [-14.13, -1.21, 23.51], [-13.01, -3.42, 23.87], [-11.33, -2.98, 24.09], [-6.26, 2.03, 24.16], [-2.05, 1.09, 24.32], [-4.55, 2.51, 24.63], [-8.98, -1.26, 24.72], [-10.31, 3.32, 6.95], [-10.16, -6.09, 7.1], [-6.23, -1.37, 7.46], [-9.1, -5.1, 7.9], [-7.14, 5.45, 8.36], [-10.67, 1.32, 7.71], [-1.28, -0.67, 7.54], [-7.49, -0.3, 7.75], [-5.35, -2.75, 7.96], [-6.39, 3.93, 8.31], [-3.74, -2.02, 8.6], [-13.06, 1.57, 8.95], [-5.88, -3.35, 9.6], [-7.35, -0.11, 9.64], [-9.68, 1.51, 10.05], [-13.71, 0.54, 10.23], [-3.66, -1.79, 10.36], [-8.08, -3.61, 10.55], [-6.99, 5.98, 10.2], [-8.85, 0.09, 10.55], [-10.19, 3.02, 10.71], [-4.62, -0.51, 10.95], [-8.9, 4.13, 11.32], [-8.97, -5.77, 11.57], [-11.26, 2.73, 12.07], [-8.48, 0.22, 12.33], [-7.75, -2.53, 12.72], [-10.05, -6.01, 12.91], [-8.62, 4.34, 13.07], [-12.01, 0.55, 13.15], [-2.64, -1.55, 13.15], [-6.05, 6.11, 13.23], [-6.56, -3.59, 13.39], [-7.85, 2.88, 13.58], [-5.03, -2.87, 13.97], [-14.32, 0.62, 14.23], [-7.16, -4.53, 14.73], [-5.76, 6.36, 14.99], [-10.85, 0.61, 15.38], [-7.0, -0.33, 15.57], [-4.73, -2.62, 15.73], [-9.46, -4.47, 15.81], [-8.14, 5.04, 15.81], [-2.17, -0.85, 15.89], [-11.43, 2.09, 16.05], [-5.82, -1.39, 16.24], [-10.21, 3.27, 16.63], [-10.21, -6.65, 16.89], [-12.52, 1.86, 17.39], [-1.83, -0.66, 17.65], [-9.01, -3.4, 18.04], [-8.53, 0.53, 18.23], [-9.88, 3.46, 18.39], [-5.36, -0.32, 18.47], [-3.9, -2.42, 18.47], [-7.31, 5.24, 18.55], [-7.82, -4.46, 18.71], [-9.11, 2.01, 18.9], [-6.29, -3.74, 19.28], [-7.68, -0.25, 19.56], [-8.42, -5.39, 20.05], [-7.02, 5.5, 20.31], [-4.26, -0.3, 20.73], [-8.32, -1.15, 20.91], [-5.98, -3.44, 21.02], [-7.94, 2.13, 21.21], [-9.4, 4.21, 21.13], [-3.4, -1.7, 21.25], [-12.67, 1.27, 21.37], [-7.11, -2.24, 21.55], [-11.41, 2.43, 21.91], [-0.71, -0.05, 22.09], [-13.73, 1.13, 22.74], [-2.97, -1.49, 22.99], [-7.39, 3.21, 23.51], [-1.59, -0.47, 23.53], [-11.16, 2.72, 23.65], [-6.69, -1.3, 23.77], [-5.05, -3.27, 23.82], [-8.47, 4.48, 24.05], [-9.07, -5.27, 24.12], [-10.46, 1.25, 24.35], [-7.56, -4.29, 24.46], [-5.66, 5.91, 24.45], [-12.27, -1.04, 37.9], [-12.08, -3.4, 36.52], [-3.56, 3.0, 35.04], [-12.08, -3.4, 33.63], [-12.28, -1.04, 32.17], [-12.09, -3.37, 30.71], [-12.31, -1.1, 29.21], [-12.22, -3.56, 27.48], [-12.19, -1.01, 26.46], [-3.56, 3.0, 37.9], [-3.37, 0.64, 36.52], [-5.55, -0.36, 35.04], [-3.37, 0.64, 33.63], [-3.57, 3.0, 32.17], [-3.37, 0.68, 30.69], [-3.56, 3.11, 29.24], [-3.37, 0.75, 27.87], [-4.01, 3.01, 26.34], [-7.92, 0.98, 37.9], [-7.72, -1.38, 36.52], [-9.9, -2.38, 35.04], [-7.73, -1.38, 33.63], [-7.93, 0.98, 32.17], [-7.74, -1.41, 30.7], [-7.91, 0.94, 29.3], [-7.63, -1.44, 27.8], [-7.69, 1.01, 26.33], [-9.9, -2.39, 37.9], [-9.71, -4.74, 36.52], [-1.19, 1.66, 35.04], [-9.71, -4.74, 33.63], [-9.91, -2.38, 32.17], [-9.72, -4.75, 30.7], [-9.96, -2.45, 29.18], [-9.75, -4.61, 27.64], [-9.66, -2.12, 26.14], [-1.19, 1.66, 37.9], [-6.13, 6.7, 36.52], [-3.18, -1.71, 35.04], [-6.13, 6.71, 33.63], [-1.2, 1.66, 32.17], [-1.01, -0.67, 30.69], [-11.88, -5.66, 29.23], [-1.02, -0.57, 27.84], [-1.45, 1.48, 26.09], [-5.54, -0.37, 37.9], [-5.35, -2.72, 36.52], [-7.53, -3.73, 35.04], [-5.36, -2.72, 33.63], [-5.55, -0.36, 32.17], [-5.34, -2.75, 30.7], [-5.54, -0.42, 29.33], [-5.38, -2.92, 27.68], [-5.45, -0.35, 26.65], [-7.53, -3.73, 37.9], [-12.47, 1.32, 36.52], [-14.65, 0.31, 35.04], [-12.47, 1.32, 33.63], [-7.54, -3.73, 32.17], [-12.48, 1.3, 30.69], [-7.54, -3.76, 29.24], [-12.41, 1.32, 27.85], [-7.47, -3.93, 26.29], [-14.64, 0.31, 37.9], [-3.76, 5.36, 36.52], [-5.94, 4.35, 35.04], [-3.76, 5.36, 33.63], [-14.65, 0.31, 32.17], [-3.78, 5.39, 30.69], [-14.65, 0.36, 29.19], [-3.78, 5.39, 27.67], [-14.62, 0.52, 26.32], [-3.17, -1.71, 37.9], [-8.11, 3.34, 36.52], [-10.29, 2.33, 35.04], [-8.12, 3.34, 33.63], [-3.18, -1.71, 32.17], [-8.1, 3.34, 30.7], [-3.2, -1.72, 29.26], [-8.12, 3.29, 27.78], [-3.22, -1.73, 26.51], [-10.29, 2.33, 37.9], [-10.1, -0.03, 36.52], [-12.27, -1.04, 35.04], [-10.1, -0.03, 33.63], [-10.3, 2.33, 32.17], [-10.11, -0.06, 30.71], [-10.26, 2.3, 29.27], [-10.02, -0.1, 27.91], [-10.25, 1.84, 26.21], [-5.93, 4.35, 37.9], [-5.74, 1.99, 36.52], [-7.92, 0.98, 35.04], [-5.75, 1.99, 33.63], [-5.94, 4.35, 32.17], [-5.74, 2.01, 30.73], [-5.95, 4.42, 29.21], [-5.79, 2.03, 28.0], [-5.84, 5.04, 25.97]], "largest_force_eV_per_A": 0.039}, "notes_on_the_results": {"warnings": ["Alone, the slab of SrAl₄O₇ has rearranged, moving an atom of O by 2.3 Å. Its bare levels are that slab's, and the work is measured against it."]}, "run_times": ["structure search with the learned potential PET-MAD and D3 (267 atoms): 609 s on 16 vCPUs (AMD EPYC).", "r²SCAN+rVV10 potentials and edges of a bulk crystal in our DFT code (24 atoms): 6 s on 16 vCPUs (AMD EPYC).", "HSE06 band edges of a bulk crystal in our DFT code (24 atoms): 15 s on 16 vCPUs (AMD EPYC).", "r²SCAN+rVV10 relaxation of a slab in our DFT code, 3 runs (99 to 267 atoms): 38 to 1,046 s each on 16 vCPUs (AMD EPYC).", "r²SCAN+rVV10 single point of a slab in our DFT code (267 atoms): 313 s on 60 vCPUs (Intel Xeon).", "r²SCAN+rVV10 single point of a slab in our DFT code, 2 runs (99 to 168 atoms): 79 to 261 s each on 16 vCPUs (AMD EPYC, Intel Xeon)."]}